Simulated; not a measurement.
{"series": "Thermal ALD from Ru(dmbd)(CO)3 and O3 and then H2", "what_changes": "the film or its face", "about": "These values are gathered from the members' own records, and the series may have further members that aren't given here. A pair of members is compared in the methods that have both. The methods disagree on it if two put it in opposite orders, each by more than any stated margin, and it's otherwise too close to tell if one is within that margin. Signs are counted likewise. A percentage is null where the mean size is within the margin. Agreement between methods doesn't show that they're right.", "quantities": [{"quantity": "the lowest temperature at which the film grows, limited or not, in K", "methods_and_checks": ["Our own mean-field simulations of thermal ALD on one face of the film, every 25 °C from 50 to 650 °C, with rate constants from plane-wave DFT: rev-vdW-DF2's structures and vibrations, and each functional's single points. Doses are 10 Pa of the precursor for 2 s and 100 Pa of each co-reactant for 10 s. optB88-vdW is close kin to rev-vdW-DF2, and RPBE has no dispersion, which can give a molecule a false barrier to landing. The model has only the film's own surface and buries free carbon only where a quantity says so, so it can miss the decomposition that ends a real window. It assumes that by-products never return, so that an uphill cycle can run, that a dose of Si or B limits itself, and that just one layer of a compound film can react in a cycle, and mixes freely. It also assumes that H and a co-reactant's own species don't crowd the precursor's, though in DFT's layers they do. Many windows rest on that, so a note gives rev-vdW-DF2's value with shared crowding where it differs. Each cycle has its own list of steps, whose choice can change a carbon-bearing precursor's growth hundreds of times, and decide whether there is any. A full layer can jam, since a step's products need their whole size in it, which can give a false lack of growth. Growth can be very sensitive to those sizes: making one residue 7% smaller cut one cycle's a hundredfold, and giving fragments that differ only in H their own sizes, in place of one, moved some onsets by over 200 K, in several functionals alike. Growth counts as the film's where it's near its composition, the precursor doesn't go on depositing with its residues, and no one foreign solid stays favoured, with over one atom a nm² of its foreign elements on the face, through all the doses (in unlimited growth, the precursor's) of the last cycle, or of most of the last ones where they swing. One usually is after some dose, so a real film may be impure. Growth doesn't count as self-limited where a longer dose of the precursor, or of a co-reactant with Al or Zn, was found to raise the deposit steeply, to several layers. All four functionals put every checked deposition from a halide, a carbonyl or RuO4 too far uphill, by about half of its enthalpy's mean size, so a lack of growth, or etching, may be false even where they agree. This model missed our pass mark against published processes (70% of each outcome right, and temperatures within 50 K, better than guessing their median and 75% in order). So did an earlier version, whose cases guided its changes. It ran at its own doses, on flat faces, and is fitted to no case, but wasn't built blind to any. Growth counted, self-limited or not, at any temperature that the paper tried, unless one foreign solid stayed favoured. The figures are rev-vdW-DF2's. Its new cases are too few for a pass. Of 6 processes that grew the metal, it grew it in 3, but all of those are just old cases with one more dose. In 6 that grew an oxide or a nitride, it grew no metal, but nothing else either. For 7 precursors, its temperatures of decomposition were a mean 219 K from the published ones (42% of the absolute temperature; +162 K with its sign), or 120 K (23%; +40 K) if their carbon can become graphite, against 85 K for guessing their median. Many of the published ones are only upper bounds, and one is disputed. On the old cases, which are no test of the changes, it grew the metal in 19 of the 24 that did (RPBE in 4, and rev-vdW-DF2 in 2 if every adsorbate crowds every other), and wrongly in 3 of the 11 that didn't. It was off by 78 K (16%; +58 K) in 18 lowest reported temperatures of growth, against 47 K for guessing, and by 267 K (50%; +255 K) in 8 of decomposition, or 126 K (24%; +37 K) with graphite, against 86 K. Temperatures outside 50 to 650 °C count as those ends, and without graphite 9 of the 15 precursors didn't decompose below 650 °C. Most of the processes that grew the metal burn the ligands of Ru, Rh or Ir, and none confirms the model's growth from a chloride, or of a silicide or an aluminide. The model also missed our pass mark on published processes for Co, Cu, Ni, Pt, W and four nitrides, with no silicide or aluminide among them. They were listed beforehand, but the model was then changed after runs on closely related cycles, and a few weren't calculated. In rev-vdW-DF2 it grew the metal in 13 of 15 that did (7 if every adsorbate crowds every other, and 4 in RPBE), though two of those were only a Cu precursor's own decomposition. The count stayed at 13 until more of nitrogen's steps were added, which made it 14, but that came after these results had been seen, so the gain is no test. It grew the metal in just 2 of 12 more that had been set aside as poorer tests. It grew a conducting nitride in 2 of 10 that did, and only from 450 °C. Of 28 that gave an oxide, another nitride or nothing, it wrongly grew the conductor in 11 (4 with that crowding), and nothing in 14. With O₂ or O₃ as the only co-reactant, all 12 processes of Co, Cu, Ni and W really gave oxides, but it gave the metal in 7. It was off by a mean 122 K (23% of the absolute temperature; +89 K with its sign) in 11 lowest reported temperatures of growth, most of all on the nitrides, against 79 K for guessing their median. In 11 temperatures of decomposition, many only bounds and none on Cu or Ni, it was off by 264 K (51%; +264 K), or 135 K (26%; +84 K) with graphite, against 66 K. Those figures count as 650 °C the 2 that didn't grow below that, and the 7 that didn't decompose (1 with graphite)."], "members": [{"member": "Ru(0001)", "note": "With shared crowding, none. At 300 °C rev-vdW-DF2 favours solid C after Ru(dmbd)(CO)3, by 0.78 eV an atom; and RuO2 after O3, by 0.80 eV an atom. The model keeps such atoms on top, for another dose to remove, so a real film may be less pure, or that solid. The precursor's carbon has no sink in the model's main runs, so any that stays shuts the face, and limits the growth by assumption. A lack of deposition by the precursor alone, or a window's upper end, is therefore no sign that it's stable. In the other limit, if its carbon can also become graphite with no barrier, which may be too easy, the precursor alone first goes on depositing at 275 °C in rev-vdW-DF2. Only bare C atoms and chains become graphite, so any other fragments can jam the face, and delay that by over 100 K.", "rev-vdW-DF2": 448.0, "r²SCAN+rVV10": 473.0, "optB88-vdW": 473.0, "RPBE": 448.0}, {"member": "Ru(10-11)", "note": "Perhaps lower in rev-vdW-DF2. With shared crowding, 648 K. At 225 °C rev-vdW-DF2 favours solid C after Ru(dmbd)(CO)3, by 0.75 eV an atom; and RuO2 after O3, by 0.77 eV an atom. The model keeps such atoms on top, for another dose to remove, so a real film may be less pure, or that solid. As the precursor lands, a ligand already lets go of much of its hold on the metal, so its binding includes that, and its first barriers aren't those of the whole molecule. Whether a search finds such a form is partly chance, and can make similar precursors' binding differ by over 2 eV. The precursor's carbon has no sink in the model's main runs, so any that stays shuts the face, and limits the growth by assumption. A lack of deposition by the precursor alone, or a window's upper end, is therefore no sign that it's stable. In the other limit, if its carbon can also become graphite with no barrier, which may be too easy, the precursor alone first goes on depositing at 275 °C in rev-vdW-DF2. Only bare C atoms and chains become graphite, so any other fragments can jam the face, and delay that by over 100 K. RuO3 leaves as fast as its vapour pressure in the model allows at 650 °C in r²SCAN+rVV10. That rate is an upper bound, and the pressure can be several powers of ten off, so any etching, onset or end of growth there is unsure. At 150 to 200 °C in rev-vdW-DF2; 175 to 225 °C in r²SCAN+rVV10; 150 to 225 °C in optB88-vdW; 150 °C in RPBE the cycles don't settle, but swing, and their mean is given. Such swings need the model's uniform layer, and may not be real. Near or below the simulated amounts of O*, DFT's layers rebuild the face or react, so their saturation is unsure, and a real face may go on reacting.", "rev-vdW-DF2": 323.0, "r²SCAN+rVV10": 348.0, "optB88-vdW": 348.0, "RPBE": 348.0}, {"member": "Ru(10-15)", "note": "Perhaps lower in RPBE. With shared crowding, 523 K. At 275 °C rev-vdW-DF2 favours solid C after Ru(dmbd)(CO)3, by 0.85 eV an atom; and RuO2 after O3, by 0.70 eV an atom. The model keeps such atoms on top, for another dose to remove, so a real film may be less pure, or that solid. In the model all sites are alike, and each fragment and top has the best place that was found, so on this face every site can act as the step's edge, and the terraces have no paths of their own. As the precursor lands, a ligand already lets go of much of its hold on the metal, so its binding includes that, and its first barriers aren't those of the whole molecule. Whether a search finds such a form is partly chance, and can make similar precursors' binding differ by over 2 eV. The precursor's carbon has no sink in the model's main runs, so any that stays shuts the face, and limits the growth by assumption. A lack of deposition by the precursor alone, or a window's upper end, is therefore no sign that it's stable. In the other limit, if its carbon can also become graphite with no barrier, which may be too easy, the precursor alone first goes on depositing at 200 °C in rev-vdW-DF2. Only bare C atoms and chains become graphite, so any other fragments can jam the face, and delay that by over 100 K. RuO2 or RuO3 leaves as fast as its vapour pressure in the model allows at 550 to 650 °C in rev-vdW-DF2; 600 to 650 °C in r²SCAN+rVV10; 525 to 650 °C in optB88-vdW; 400 to 600 °C in RPBE. That rate is an upper bound, and the pressure can be several powers of ten off, so any etching, onset or end of growth there is unsure. At 150 °C in rev-vdW-DF2; 175 °C in optB88-vdW the cycles don't settle, but swing, and their mean is given. Such swings need the model's uniform layer, and may not be real. Up to 400 °C the film is etched as RuO4 in only some functionals (275 to 400 °C in RPBE), so that may be their error.", "rev-vdW-DF2": 373.0, "r²SCAN+rVV10": 398.0, "optB88-vdW": 398.0, "RPBE": 323.0}], "agreement": {"margin": 25.0, "all methods but RPBE": {"on_each_member's_sign": {"agree": 3, "disagree": 0}, "on_each_pair's_order": {"agree": 3, "disagree": 0}}, "all methods": {"on_each_member's_sign": {"agree": 3, "disagree": 0}, "on_each_pair's_order": {"agree": 2, "disagree": 0, "too_close_to_tell": 1}}, "r²SCAN+rVV10 against rev-vdW-DF2": {"on_each_member's_sign": {"agree": 3, "disagree": 0}, "on_each_pair's_order": {"agree": 3, "disagree": 0}, "mean_difference": 25.0, "mean_absolute_difference_as_percent_of_the_mean_size": 6.6, "mean_absolute_difference_in_changes_between_members_as_percent_of_their_mean_size": 0.0}, "optB88-vdW against rev-vdW-DF2": {"on_each_member's_sign": {"agree": 3, "disagree": 0}, "on_each_pair's_order": {"agree": 3, "disagree": 0}, "mean_difference": 25.0, "mean_absolute_difference_as_percent_of_the_mean_size": 6.6, "mean_absolute_difference_in_changes_between_members_as_percent_of_their_mean_size": 0.0}, "RPBE against rev-vdW-DF2": {"on_each_member's_sign": {"agree": 3, "disagree": 0}, "on_each_pair's_order": {"agree": 2, "disagree": 0, "too_close_to_tell": 1}, "mean_difference": -8.33, "mean_absolute_difference_as_percent_of_the_mean_size": 6.6, "mean_absolute_difference_in_changes_between_members_as_percent_of_their_mean_size": 60.0}}}, {"quantity": "the lowest temperature at which one dose of the precursor by itself leaves a C atom a nm² in broken ligands, in K", "methods_and_checks": ["Our own mean-field simulations of thermal ALD on one face of the film, every 25 °C from 50 to 650 °C, with rate constants from plane-wave DFT: rev-vdW-DF2's structures and vibrations, and each functional's single points. Doses are 10 Pa of the precursor for 2 s and 100 Pa of each co-reactant for 10 s. optB88-vdW is close kin to rev-vdW-DF2, and RPBE has no dispersion, which can give a molecule a false barrier to landing. The model has only the film's own surface and buries free carbon only where a quantity says so, so it can miss the decomposition that ends a real window. It assumes that by-products never return, so that an uphill cycle can run, that a dose of Si or B limits itself, and that just one layer of a compound film can react in a cycle, and mixes freely. It also assumes that H and a co-reactant's own species don't crowd the precursor's, though in DFT's layers they do. Many windows rest on that, so a note gives rev-vdW-DF2's value with shared crowding where it differs. Each cycle has its own list of steps, whose choice can change a carbon-bearing precursor's growth hundreds of times, and decide whether there is any. A full layer can jam, since a step's products need their whole size in it, which can give a false lack of growth. Growth can be very sensitive to those sizes: making one residue 7% smaller cut one cycle's a hundredfold, and giving fragments that differ only in H their own sizes, in place of one, moved some onsets by over 200 K, in several functionals alike. Growth counts as the film's where it's near its composition, the precursor doesn't go on depositing with its residues, and no one foreign solid stays favoured, with over one atom a nm² of its foreign elements on the face, through all the doses (in unlimited growth, the precursor's) of the last cycle, or of most of the last ones where they swing. One usually is after some dose, so a real film may be impure. Growth doesn't count as self-limited where a longer dose of the precursor, or of a co-reactant with Al or Zn, was found to raise the deposit steeply, to several layers. All four functionals put every checked deposition from a halide, a carbonyl or RuO4 too far uphill, by about half of its enthalpy's mean size, so a lack of growth, or etching, may be false even where they agree. This model missed our pass mark against published processes (70% of each outcome right, and temperatures within 50 K, better than guessing their median and 75% in order). So did an earlier version, whose cases guided its changes. It ran at its own doses, on flat faces, and is fitted to no case, but wasn't built blind to any. Growth counted, self-limited or not, at any temperature that the paper tried, unless one foreign solid stayed favoured. The figures are rev-vdW-DF2's. Its new cases are too few for a pass. Of 6 processes that grew the metal, it grew it in 3, but all of those are just old cases with one more dose. In 6 that grew an oxide or a nitride, it grew no metal, but nothing else either. For 7 precursors, its temperatures of decomposition were a mean 219 K from the published ones (42% of the absolute temperature; +162 K with its sign), or 120 K (23%; +40 K) if their carbon can become graphite, against 85 K for guessing their median. Many of the published ones are only upper bounds, and one is disputed. On the old cases, which are no test of the changes, it grew the metal in 19 of the 24 that did (RPBE in 4, and rev-vdW-DF2 in 2 if every adsorbate crowds every other), and wrongly in 3 of the 11 that didn't. It was off by 78 K (16%; +58 K) in 18 lowest reported temperatures of growth, against 47 K for guessing, and by 267 K (50%; +255 K) in 8 of decomposition, or 126 K (24%; +37 K) with graphite, against 86 K. Temperatures outside 50 to 650 °C count as those ends, and without graphite 9 of the 15 precursors didn't decompose below 650 °C. Most of the processes that grew the metal burn the ligands of Ru, Rh or Ir, and none confirms the model's growth from a chloride, or of a silicide or an aluminide. The model also missed our pass mark on published processes for Co, Cu, Ni, Pt, W and four nitrides, with no silicide or aluminide among them. They were listed beforehand, but the model was then changed after runs on closely related cycles, and a few weren't calculated. In rev-vdW-DF2 it grew the metal in 13 of 15 that did (7 if every adsorbate crowds every other, and 4 in RPBE), though two of those were only a Cu precursor's own decomposition. The count stayed at 13 until more of nitrogen's steps were added, which made it 14, but that came after these results had been seen, so the gain is no test. It grew the metal in just 2 of 12 more that had been set aside as poorer tests. It grew a conducting nitride in 2 of 10 that did, and only from 450 °C. Of 28 that gave an oxide, another nitride or nothing, it wrongly grew the conductor in 11 (4 with that crowding), and nothing in 14. With O₂ or O₃ as the only co-reactant, all 12 processes of Co, Cu, Ni and W really gave oxides, but it gave the metal in 7. It was off by a mean 122 K (23% of the absolute temperature; +89 K with its sign) in 11 lowest reported temperatures of growth, most of all on the nitrides, against 79 K for guessing their median. In 11 temperatures of decomposition, many only bounds and none on Cu or Ni, it was off by 264 K (51%; +264 K), or 135 K (26%; +84 K) with graphite, against 66 K. Those figures count as 650 °C the 2 that didn't grow below that, and the 7 that didn't decompose (1 with graphite)."], "members": [{"member": "Ru(0001)", "note": "Perhaps lower in rev-vdW-DF2, r²SCAN+rVV10, optB88-vdW and RPBE. The precursor's carbon has no sink in the model's main runs, so any that stays shuts the face, and limits the growth by assumption. A lack of deposition by the precursor alone, or a window's upper end, is therefore no sign that it's stable. In the other limit, if its carbon can also become graphite with no barrier, which may be too easy, the precursor alone first goes on depositing at 275 °C in rev-vdW-DF2. Only bare C atoms and chains become graphite, so any other fragments can jam the face, and delay that by over 100 K.", "rev-vdW-DF2": 323.0, "r²SCAN+rVV10": 323.0, "optB88-vdW": 323.0, "RPBE": 323.0}, {"member": "Ru(10-11)", "note": "Perhaps lower in rev-vdW-DF2, r²SCAN+rVV10, optB88-vdW and RPBE. As the precursor lands, a ligand already lets go of much of its hold on the metal, so its binding includes that, and its first barriers aren't those of the whole molecule. Whether a search finds such a form is partly chance, and can make similar precursors' binding differ by over 2 eV. The precursor's carbon has no sink in the model's main runs, so any that stays shuts the face, and limits the growth by assumption. A lack of deposition by the precursor alone, or a window's upper end, is therefore no sign that it's stable. In the other limit, if its carbon can also become graphite with no barrier, which may be too easy, the precursor alone first goes on depositing at 275 °C in rev-vdW-DF2. Only bare C atoms and chains become graphite, so any other fragments can jam the face, and delay that by over 100 K. Near or below the simulated amounts of O*, DFT's layers rebuild the face or react, so their saturation is unsure, and a real face may go on reacting.", "rev-vdW-DF2": 323.0, "r²SCAN+rVV10": 323.0, "optB88-vdW": 323.0, "RPBE": 323.0}, {"member": "Ru(10-15)", "note": "Perhaps lower in rev-vdW-DF2, r²SCAN+rVV10, optB88-vdW and RPBE. In the model all sites are alike, and each fragment and top has the best place that was found, so on this face every site can act as the step's edge, and the terraces have no paths of their own. As the precursor lands, a ligand already lets go of much of its hold on the metal, so its binding includes that, and its first barriers aren't those of the whole molecule. Whether a search finds such a form is partly chance, and can make similar precursors' binding differ by over 2 eV. The precursor's carbon has no sink in the model's main runs, so any that stays shuts the face, and limits the growth by assumption. A lack of deposition by the precursor alone, or a window's upper end, is therefore no sign that it's stable. In the other limit, if its carbon can also become graphite with no barrier, which may be too easy, the precursor alone first goes on depositing at 200 °C in rev-vdW-DF2. Only bare C atoms and chains become graphite, so any other fragments can jam the face, and delay that by over 100 K.", "rev-vdW-DF2": 323.0, "r²SCAN+rVV10": 323.0, "optB88-vdW": 323.0, "RPBE": 323.0}], "agreement": {"margin": 25.0, "all methods but RPBE": {"on_each_member's_sign": {"agree": 3, "disagree": 0}, "on_each_pair's_order": {"agree": 0, "disagree": 0, "too_close_to_tell": 3}}, "all methods": {"on_each_member's_sign": {"agree": 3, "disagree": 0}, "on_each_pair's_order": {"agree": 0, "disagree": 0, "too_close_to_tell": 3}}, "r²SCAN+rVV10 against rev-vdW-DF2": {"on_each_member's_sign": {"agree": 3, "disagree": 0}, "on_each_pair's_order": {"agree": 0, "disagree": 0, "too_close_to_tell": 3}, "mean_difference": 0.0, "mean_absolute_difference_as_percent_of_the_mean_size": 0.0, "mean_absolute_difference_in_changes_between_members_as_percent_of_their_mean_size": null}, "optB88-vdW against rev-vdW-DF2": {"on_each_member's_sign": {"agree": 3, "disagree": 0}, "on_each_pair's_order": {"agree": 0, "disagree": 0, "too_close_to_tell": 3}, "mean_difference": 0.0, "mean_absolute_difference_as_percent_of_the_mean_size": 0.0, "mean_absolute_difference_in_changes_between_members_as_percent_of_their_mean_size": null}, "RPBE against rev-vdW-DF2": {"on_each_member's_sign": {"agree": 3, "disagree": 0}, "on_each_pair's_order": {"agree": 0, "disagree": 0, "too_close_to_tell": 3}, "mean_difference": 0.0, "mean_absolute_difference_as_percent_of_the_mean_size": 0.0, "mean_absolute_difference_in_changes_between_members_as_percent_of_their_mean_size": null}}}, {"quantity": "the lowest temperature at which the precursor by itself goes on depositing if its carbon can also become graphite with no barrier, in K", "methods_and_checks": ["Our own mean-field simulations of thermal ALD on one face of the film, every 25 °C from 50 to 650 °C, with rate constants from plane-wave DFT: rev-vdW-DF2's structures and vibrations, and each functional's single points. Doses are 10 Pa of the precursor for 2 s and 100 Pa of each co-reactant for 10 s. optB88-vdW is close kin to rev-vdW-DF2, and RPBE has no dispersion, which can give a molecule a false barrier to landing. The model has only the film's own surface and buries free carbon only where a quantity says so, so it can miss the decomposition that ends a real window. It assumes that by-products never return, so that an uphill cycle can run, that a dose of Si or B limits itself, and that just one layer of a compound film can react in a cycle, and mixes freely. It also assumes that H and a co-reactant's own species don't crowd the precursor's, though in DFT's layers they do. Many windows rest on that, so a note gives rev-vdW-DF2's value with shared crowding where it differs. Each cycle has its own list of steps, whose choice can change a carbon-bearing precursor's growth hundreds of times, and decide whether there is any. A full layer can jam, since a step's products need their whole size in it, which can give a false lack of growth. Growth can be very sensitive to those sizes: making one residue 7% smaller cut one cycle's a hundredfold, and giving fragments that differ only in H their own sizes, in place of one, moved some onsets by over 200 K, in several functionals alike. Growth counts as the film's where it's near its composition, the precursor doesn't go on depositing with its residues, and no one foreign solid stays favoured, with over one atom a nm² of its foreign elements on the face, through all the doses (in unlimited growth, the precursor's) of the last cycle, or of most of the last ones where they swing. One usually is after some dose, so a real film may be impure. Growth doesn't count as self-limited where a longer dose of the precursor, or of a co-reactant with Al or Zn, was found to raise the deposit steeply, to several layers. All four functionals put every checked deposition from a halide, a carbonyl or RuO4 too far uphill, by about half of its enthalpy's mean size, so a lack of growth, or etching, may be false even where they agree. This model missed our pass mark against published processes (70% of each outcome right, and temperatures within 50 K, better than guessing their median and 75% in order). So did an earlier version, whose cases guided its changes. It ran at its own doses, on flat faces, and is fitted to no case, but wasn't built blind to any. Growth counted, self-limited or not, at any temperature that the paper tried, unless one foreign solid stayed favoured. The figures are rev-vdW-DF2's. Its new cases are too few for a pass. Of 6 processes that grew the metal, it grew it in 3, but all of those are just old cases with one more dose. In 6 that grew an oxide or a nitride, it grew no metal, but nothing else either. For 7 precursors, its temperatures of decomposition were a mean 219 K from the published ones (42% of the absolute temperature; +162 K with its sign), or 120 K (23%; +40 K) if their carbon can become graphite, against 85 K for guessing their median. Many of the published ones are only upper bounds, and one is disputed. On the old cases, which are no test of the changes, it grew the metal in 19 of the 24 that did (RPBE in 4, and rev-vdW-DF2 in 2 if every adsorbate crowds every other), and wrongly in 3 of the 11 that didn't. It was off by 78 K (16%; +58 K) in 18 lowest reported temperatures of growth, against 47 K for guessing, and by 267 K (50%; +255 K) in 8 of decomposition, or 126 K (24%; +37 K) with graphite, against 86 K. Temperatures outside 50 to 650 °C count as those ends, and without graphite 9 of the 15 precursors didn't decompose below 650 °C. Most of the processes that grew the metal burn the ligands of Ru, Rh or Ir, and none confirms the model's growth from a chloride, or of a silicide or an aluminide. The model also missed our pass mark on published processes for Co, Cu, Ni, Pt, W and four nitrides, with no silicide or aluminide among them. They were listed beforehand, but the model was then changed after runs on closely related cycles, and a few weren't calculated. In rev-vdW-DF2 it grew the metal in 13 of 15 that did (7 if every adsorbate crowds every other, and 4 in RPBE), though two of those were only a Cu precursor's own decomposition. The count stayed at 13 until more of nitrogen's steps were added, which made it 14, but that came after these results had been seen, so the gain is no test. It grew the metal in just 2 of 12 more that had been set aside as poorer tests. It grew a conducting nitride in 2 of 10 that did, and only from 450 °C. Of 28 that gave an oxide, another nitride or nothing, it wrongly grew the conductor in 11 (4 with that crowding), and nothing in 14. With O₂ or O₃ as the only co-reactant, all 12 processes of Co, Cu, Ni and W really gave oxides, but it gave the metal in 7. It was off by a mean 122 K (23% of the absolute temperature; +89 K with its sign) in 11 lowest reported temperatures of growth, most of all on the nitrides, against 79 K for guessing their median. In 11 temperatures of decomposition, many only bounds and none on Cu or Ni, it was off by 264 K (51%; +264 K), or 135 K (26%; +84 K) with graphite, against 66 K. Those figures count as 650 °C the 2 that didn't grow below that, and the 7 that didn't decompose (1 with graphite)."], "members": [{"member": "Ru(0001)", "note": "With shared crowding, 573 K. The precursor's carbon has no sink in the model's main runs, so any that stays shuts the face, and limits the growth by assumption. A lack of deposition by the precursor alone, or a window's upper end, is therefore no sign that it's stable. In the other limit, if its carbon can also become graphite with no barrier, which may be too easy, the precursor alone first goes on depositing at 275 °C in rev-vdW-DF2. Only bare C atoms and chains become graphite, so any other fragments can jam the face, and delay that by over 100 K.", "rev-vdW-DF2": 548.0, "r²SCAN+rVV10": 548.0, "optB88-vdW": 548.0, "RPBE": 473.0}, {"member": "Ru(10-11)", "note": "As the precursor lands, a ligand already lets go of much of its hold on the metal, so its binding includes that, and its first barriers aren't those of the whole molecule. Whether a search finds such a form is partly chance, and can make similar precursors' binding differ by over 2 eV. The precursor's carbon has no sink in the model's main runs, so any that stays shuts the face, and limits the growth by assumption. A lack of deposition by the precursor alone, or a window's upper end, is therefore no sign that it's stable. In the other limit, if its carbon can also become graphite with no barrier, which may be too easy, the precursor alone first goes on depositing at 275 °C in rev-vdW-DF2. Only bare C atoms and chains become graphite, so any other fragments can jam the face, and delay that by over 100 K. Near or below the simulated amounts of O*, DFT's layers rebuild the face or react, so their saturation is unsure, and a real face may go on reacting.", "rev-vdW-DF2": 548.0, "r²SCAN+rVV10": 548.0, "optB88-vdW": 573.0, "RPBE": 473.0}, {"member": "Ru(10-15)", "note": "With shared crowding, 448 K. In the model all sites are alike, and each fragment and top has the best place that was found, so on this face every site can act as the step's edge, and the terraces have no paths of their own. As the precursor lands, a ligand already lets go of much of its hold on the metal, so its binding includes that, and its first barriers aren't those of the whole molecule. Whether a search finds such a form is partly chance, and can make similar precursors' binding differ by over 2 eV. The precursor's carbon has no sink in the model's main runs, so any that stays shuts the face, and limits the growth by assumption. A lack of deposition by the precursor alone, or a window's upper end, is therefore no sign that it's stable. In the other limit, if its carbon can also become graphite with no barrier, which may be too easy, the precursor alone first goes on depositing at 200 °C in rev-vdW-DF2. Only bare C atoms and chains become graphite, so any other fragments can jam the face, and delay that by over 100 K.", "rev-vdW-DF2": 473.0, "r²SCAN+rVV10": 498.0, "optB88-vdW": 473.0, "RPBE": 473.0}], "agreement": {"margin": 25.0, "all methods but RPBE": {"on_each_member's_sign": {"agree": 3, "disagree": 0}, "on_each_pair's_order": {"agree": 2, "disagree": 0, "too_close_to_tell": 1}}, "all methods": {"on_each_member's_sign": {"agree": 3, "disagree": 0}, "on_each_pair's_order": {"agree": 0, "disagree": 0, "too_close_to_tell": 3}}, "r²SCAN+rVV10 against rev-vdW-DF2": {"on_each_member's_sign": {"agree": 3, "disagree": 0}, "on_each_pair's_order": {"agree": 2, "disagree": 0, "too_close_to_tell": 1}, "mean_difference": 8.33, "mean_absolute_difference_as_percent_of_the_mean_size": 1.6, "mean_absolute_difference_in_changes_between_members_as_percent_of_their_mean_size": 33.3}, "optB88-vdW against rev-vdW-DF2": {"on_each_member's_sign": {"agree": 3, "disagree": 0}, "on_each_pair's_order": {"agree": 2, "disagree": 0, "too_close_to_tell": 1}, "mean_difference": 8.33, "mean_absolute_difference_as_percent_of_the_mean_size": 1.6, "mean_absolute_difference_in_changes_between_members_as_percent_of_their_mean_size": 33.3}, "RPBE against rev-vdW-DF2": {"on_each_member's_sign": {"agree": 3, "disagree": 0}, "on_each_pair's_order": {"agree": 0, "disagree": 0, "too_close_to_tell": 3}, "mean_difference": -50.0, "mean_absolute_difference_as_percent_of_the_mean_size": 9.6, "mean_absolute_difference_in_changes_between_members_as_percent_of_their_mean_size": 100.0}}}, {"quantity": "the width of the film's window of self-limited growth up to 400 °C, in K (25 for each temperature in it)", "methods_and_checks": ["Our own mean-field simulations of thermal ALD on one face of the film, every 25 °C from 50 to 650 °C, with rate constants from plane-wave DFT: rev-vdW-DF2's structures and vibrations, and each functional's single points. Doses are 10 Pa of the precursor for 2 s and 100 Pa of each co-reactant for 10 s. optB88-vdW is close kin to rev-vdW-DF2, and RPBE has no dispersion, which can give a molecule a false barrier to landing. The model has only the film's own surface and buries free carbon only where a quantity says so, so it can miss the decomposition that ends a real window. It assumes that by-products never return, so that an uphill cycle can run, that a dose of Si or B limits itself, and that just one layer of a compound film can react in a cycle, and mixes freely. It also assumes that H and a co-reactant's own species don't crowd the precursor's, though in DFT's layers they do. Many windows rest on that, so a note gives rev-vdW-DF2's value with shared crowding where it differs. Each cycle has its own list of steps, whose choice can change a carbon-bearing precursor's growth hundreds of times, and decide whether there is any. A full layer can jam, since a step's products need their whole size in it, which can give a false lack of growth. Growth can be very sensitive to those sizes: making one residue 7% smaller cut one cycle's a hundredfold, and giving fragments that differ only in H their own sizes, in place of one, moved some onsets by over 200 K, in several functionals alike. Growth counts as the film's where it's near its composition, the precursor doesn't go on depositing with its residues, and no one foreign solid stays favoured, with over one atom a nm² of its foreign elements on the face, through all the doses (in unlimited growth, the precursor's) of the last cycle, or of most of the last ones where they swing. One usually is after some dose, so a real film may be impure. Growth doesn't count as self-limited where a longer dose of the precursor, or of a co-reactant with Al or Zn, was found to raise the deposit steeply, to several layers. All four functionals put every checked deposition from a halide, a carbonyl or RuO4 too far uphill, by about half of its enthalpy's mean size, so a lack of growth, or etching, may be false even where they agree. This model missed our pass mark against published processes (70% of each outcome right, and temperatures within 50 K, better than guessing their median and 75% in order). So did an earlier version, whose cases guided its changes. It ran at its own doses, on flat faces, and is fitted to no case, but wasn't built blind to any. Growth counted, self-limited or not, at any temperature that the paper tried, unless one foreign solid stayed favoured. The figures are rev-vdW-DF2's. Its new cases are too few for a pass. Of 6 processes that grew the metal, it grew it in 3, but all of those are just old cases with one more dose. In 6 that grew an oxide or a nitride, it grew no metal, but nothing else either. For 7 precursors, its temperatures of decomposition were a mean 219 K from the published ones (42% of the absolute temperature; +162 K with its sign), or 120 K (23%; +40 K) if their carbon can become graphite, against 85 K for guessing their median. Many of the published ones are only upper bounds, and one is disputed. On the old cases, which are no test of the changes, it grew the metal in 19 of the 24 that did (RPBE in 4, and rev-vdW-DF2 in 2 if every adsorbate crowds every other), and wrongly in 3 of the 11 that didn't. It was off by 78 K (16%; +58 K) in 18 lowest reported temperatures of growth, against 47 K for guessing, and by 267 K (50%; +255 K) in 8 of decomposition, or 126 K (24%; +37 K) with graphite, against 86 K. Temperatures outside 50 to 650 °C count as those ends, and without graphite 9 of the 15 precursors didn't decompose below 650 °C. Most of the processes that grew the metal burn the ligands of Ru, Rh or Ir, and none confirms the model's growth from a chloride, or of a silicide or an aluminide. The model also missed our pass mark on published processes for Co, Cu, Ni, Pt, W and four nitrides, with no silicide or aluminide among them. They were listed beforehand, but the model was then changed after runs on closely related cycles, and a few weren't calculated. In rev-vdW-DF2 it grew the metal in 13 of 15 that did (7 if every adsorbate crowds every other, and 4 in RPBE), though two of those were only a Cu precursor's own decomposition. The count stayed at 13 until more of nitrogen's steps were added, which made it 14, but that came after these results had been seen, so the gain is no test. It grew the metal in just 2 of 12 more that had been set aside as poorer tests. It grew a conducting nitride in 2 of 10 that did, and only from 450 °C. Of 28 that gave an oxide, another nitride or nothing, it wrongly grew the conductor in 11 (4 with that crowding), and nothing in 14. With O₂ or O₃ as the only co-reactant, all 12 processes of Co, Cu, Ni and W really gave oxides, but it gave the metal in 7. It was off by a mean 122 K (23% of the absolute temperature; +89 K with its sign) in 11 lowest reported temperatures of growth, most of all on the nitrides, against 79 K for guessing their median. In 11 temperatures of decomposition, many only bounds and none on Cu or Ni, it was off by 264 K (51%; +264 K), or 135 K (26%; +84 K) with graphite, against 66 K. Those figures count as 650 °C the 2 that didn't grow below that, and the 7 that didn't decompose (1 with graphite)."], "members": [{"member": "Ru(0001)", "note": "With shared crowding, 0 K. The precursor's own deposition leaves 100 K of rev-vdW-DF2's window if its carbon can also become graphite with no barrier. At 300 °C rev-vdW-DF2 favours solid C after Ru(dmbd)(CO)3, by 0.78 eV an atom; and RuO2 after O3, by 0.80 eV an atom. The model keeps such atoms on top, for another dose to remove, so a real film may be less pure, or that solid. The precursor's carbon has no sink in the model's main runs, so any that stays shuts the face, and limits the growth by assumption. A lack of deposition by the precursor alone, or a window's upper end, is therefore no sign that it's stable. In the other limit, if its carbon can also become graphite with no barrier, which may be too easy, the precursor alone first goes on depositing at 275 °C in rev-vdW-DF2. Only bare C atoms and chains become graphite, so any other fragments can jam the face, and delay that by over 100 K.", "rev-vdW-DF2": 250.0, "r²SCAN+rVV10": 225.0, "optB88-vdW": 225.0, "RPBE": 250.0}, {"member": "Ru(10-11)", "note": "With shared crowding, 50 K. The precursor's own deposition leaves 225 K of rev-vdW-DF2's window if its carbon can also become graphite with no barrier. At 225 °C rev-vdW-DF2 favours solid C after Ru(dmbd)(CO)3, by 0.75 eV an atom; and RuO2 after O3, by 0.77 eV an atom. The model keeps such atoms on top, for another dose to remove, so a real film may be less pure, or that solid. As the precursor lands, a ligand already lets go of much of its hold on the metal, so its binding includes that, and its first barriers aren't those of the whole molecule. Whether a search finds such a form is partly chance, and can make similar precursors' binding differ by over 2 eV. The precursor's carbon has no sink in the model's main runs, so any that stays shuts the face, and limits the growth by assumption. A lack of deposition by the precursor alone, or a window's upper end, is therefore no sign that it's stable. In the other limit, if its carbon can also become graphite with no barrier, which may be too easy, the precursor alone first goes on depositing at 275 °C in rev-vdW-DF2. Only bare C atoms and chains become graphite, so any other fragments can jam the face, and delay that by over 100 K. RuO3 leaves as fast as its vapour pressure in the model allows at 650 °C in r²SCAN+rVV10. That rate is an upper bound, and the pressure can be several powers of ten off, so any etching, onset or end of growth there is unsure. At 150 to 200 °C in rev-vdW-DF2; 175 to 225 °C in r²SCAN+rVV10; 150 to 225 °C in optB88-vdW; 150 °C in RPBE the cycles don't settle, but swing, and their mean is given. Such swings need the model's uniform layer, and may not be real. Near or below the simulated amounts of O*, DFT's layers rebuild the face or react, so their saturation is unsure, and a real face may go on reacting.", "rev-vdW-DF2": 375.0, "r²SCAN+rVV10": 350.0, "optB88-vdW": 350.0, "RPBE": 350.0}, {"member": "Ru(10-15)", "note": "With shared crowding, 175 K. The precursor's own deposition leaves 75 K of rev-vdW-DF2's window if its carbon can also become graphite with no barrier. At 275 °C rev-vdW-DF2 favours solid C after Ru(dmbd)(CO)3, by 0.85 eV an atom; and RuO2 after O3, by 0.70 eV an atom. The model keeps such atoms on top, for another dose to remove, so a real film may be less pure, or that solid. In the model all sites are alike, and each fragment and top has the best place that was found, so on this face every site can act as the step's edge, and the terraces have no paths of their own. As the precursor lands, a ligand already lets go of much of its hold on the metal, so its binding includes that, and its first barriers aren't those of the whole molecule. Whether a search finds such a form is partly chance, and can make similar precursors' binding differ by over 2 eV. The precursor's carbon has no sink in the model's main runs, so any that stays shuts the face, and limits the growth by assumption. A lack of deposition by the precursor alone, or a window's upper end, is therefore no sign that it's stable. In the other limit, if its carbon can also become graphite with no barrier, which may be too easy, the precursor alone first goes on depositing at 200 °C in rev-vdW-DF2. Only bare C atoms and chains become graphite, so any other fragments can jam the face, and delay that by over 100 K. RuO2 or RuO3 leaves as fast as its vapour pressure in the model allows at 550 to 650 °C in rev-vdW-DF2; 600 to 650 °C in r²SCAN+rVV10; 525 to 650 °C in optB88-vdW; 400 to 600 °C in RPBE. That rate is an upper bound, and the pressure can be several powers of ten off, so any etching, onset or end of growth there is unsure. At 150 °C in rev-vdW-DF2; 175 °C in optB88-vdW the cycles don't settle, but swing, and their mean is given. Such swings need the model's uniform layer, and may not be real. Up to 400 °C the film is etched as RuO4 in only some functionals (275 to 400 °C in RPBE), so that may be their error.", "rev-vdW-DF2": 300.0, "r²SCAN+rVV10": 300.0, "optB88-vdW": 275.0, "RPBE": 225.0}], "agreement": {"margin": 25.0, "all methods but RPBE": {"on_each_member's_sign": {"agree": 3, "disagree": 0}, "on_each_pair's_order": {"agree": 3, "disagree": 0}}, "all methods": {"on_each_member's_sign": {"agree": 3, "disagree": 0}, "on_each_pair's_order": {"agree": 2, "disagree": 0, "too_close_to_tell": 1}}, "r²SCAN+rVV10 against rev-vdW-DF2": {"on_each_member's_sign": {"agree": 3, "disagree": 0}, "on_each_pair's_order": {"agree": 3, "disagree": 0}, "mean_difference": -16.7, "mean_absolute_difference_as_percent_of_the_mean_size": 5.4, "mean_absolute_difference_in_changes_between_members_as_percent_of_their_mean_size": 20.0}, "optB88-vdW against rev-vdW-DF2": {"on_each_member's_sign": {"agree": 3, "disagree": 0}, "on_each_pair's_order": {"agree": 3, "disagree": 0}, "mean_difference": -25.0, "mean_absolute_difference_as_percent_of_the_mean_size": 8.1, "mean_absolute_difference_in_changes_between_members_as_percent_of_their_mean_size": 0.0}, "RPBE against rev-vdW-DF2": {"on_each_member's_sign": {"agree": 3, "disagree": 0}, "on_each_pair's_order": {"agree": 2, "disagree": 0, "too_close_to_tell": 1}, "mean_difference": -33.3, "mean_absolute_difference_as_percent_of_the_mean_size": 10.8, "mean_absolute_difference_in_changes_between_members_as_percent_of_their_mean_size": 60.0}}}]}